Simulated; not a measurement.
{"reaction": "B(CH2CH3)(CH3)2 + Zn(C2H5)2 → B(CH2CH3)2(CH3) + Zn(C2H5)(CH3)", "what": "Exchange of ligands in the gas: CH3 on B changes places with C2H5 on the Zn of Zn(C2H5)2.", "about": "One reaction of two uncharged molecules in the gas. The first is a precursor for atomic layer or chemical vapour deposition, a fragment of one or the product of its earlier exchanges, and the other a co-reactant, etchant, by-product or radical that it may meet. Such reactions run where doses overlap, and are only analogues of those on a surface. The reaction was listed by rule, so the same pair may react faster in another way, and its molecules may never have been made. Each is taken as a monomer, though some, such as BH3 and many of Al's, dimerise. Formulas show which atoms are joined, and no multiple bonds.", "method": {"program": "PySCF 2.15.1, in Gaussian basis sets with density fitting. Elements beyond Kr have scalar-relativistic core potentials, and lighter ones no relativity.", "search": "The learned potential OrbMol-v2 searched each molecule's shapes, conformers and spins. It sought the path from random guesses with the bonds half made, and by drawing the free molecules together, and followed each saddle down on both sides. Isomers of one complex are taken to interconvert freely.", "structures": "The lowest few forms of each molecule and the lowest path's saddles were relaxed in ωB97X-D3(BJ), in def2-TZVP with def2-SVP on C and H. So were that path's intermediates, and the reactants' complex and the deepest one where the potential binds them by over 34 kJ/mol, in one whole spin. That functional also gave the harmonic vibrations (by finite differences), the dipoles, the Mayer bond orders and the Hirshfeld charges, whose free atoms are spherical, spin-restricted Hartree–Fock ones.", "energies": "Single points on those structures in def2-TZVPD, with no counterpoise correction. ωB97M-V is the main method, and each molecule has the spin that is lowest in it. Open shells are unrestricted, and so is a singlet saddle, pair's complex or molecule with a partly filled d shell, where ωB97X-D3(BJ) finds that lower. Those states were tested for stability only in that functional, from which the others start. The d⁰ molecules of Cr, Ru and Os were tested too, unless a doubt says otherwise, but are taken as open shells only where all four functionals prefer that by 8 kJ/mol or more, since exact exchange favours it. Other singlet molecules are restricted and untested. r²SCAN has no exact exchange, and usually puts barriers too low. Spin–orbit coupling is left out, but for the levels of free O, OH and halogen atoms, which are from separate first-order PBE0 runs in our DFT code.", "CCSD(T)": "On restricted Hartree–Fock orbitals with a frozen core, in def2-TZVPP, plus MP2's change on going to def2-QZVPP. It isn't extrapolated to a complete basis. Transition metals' outer s and p shells, and the d shells of Ga to Br and In to I, are correlated in these valence bases with no counterpoise correction, which overbinds their saddles and complexes (by up to 26 kJ/mol, or 39%, in a few tests in MP2).", "thermal_terms": "Ideal gases at 1 bar, of rigid rotors with unscaled harmonic vibrations, each in one conformer. The entropy of modes under about 100 cm⁻¹ is damped by Grimme's formula. All the methods share these terms.", "rates": "Transition-state theory from the free reactants over each saddle, with Eckart's tunnelling. That is in series with their meeting, as hard spheres 5 Å across, and with the products' parting, by detailed balance with such a meeting (or for a single product, with its falling apart at kT/h). They're forward rates, in the limit of high pressure, with any complex in a steady state. An error of 10 kJ/mol changes one eightfold at 300 °C. The shared entropies' error can be tenfold too, and isn't in the spread."}, "known_errors": ["Against measurements on small molecules, ωB97M-V missed three of our five marks. Its reaction enthalpies are off by 7 kJ/mol on average (8%) in 27 cases with no transition metal, which passed, and by 20 (24%) in 14 with one, which missed. Its 16 rates of abstraction are off threefold on average, which passed. Its 12 other rates are off twentyfold, and their changes between like cases by 106%, which missed. The worst are its only two of transition metals: Ti(NMe2)4 with NH3 is ten million times too slow, for no known reason, and Fe(CO)4 with H2, which changes spin, 20,000 times too fast. Its 20 activation energies are off by 7 kJ/mol (42%), which missed. In that order CCSD(T), which lacks that Ti case, is off by 6%, 16%, elevenfold, eightfold and 21%. Four more cases have no calculated rate. Nearly all the rates are of silanes and germanes, and none is of Mo, W, Ru, Rh or Ir, nor of an exchange between centres, a silylation, an addition to an oxo or a transfer of O.", "In 47 random cases with a rate, most of them small, a separate search from other random starts gave one over ten times higher in 1 (2%), by 300,000 times, and over ten times lower in 2.", "DFT refines only the potential's lowest saddle for a stage, unless that fails. "], "molecules": {"B(CH2CH3)(CH3)2": {"spin": "singlet", "reacting_bonds": ["B–C 1.58 Å, order 1.20"], "charges_e": ["B +0.20"], "dipole_D": 0.04, "symmetry_number": 1}, "Zn(C2H5)2": {"spin": "singlet", "reacting_bonds": ["Zn–C 1.96 Å, order 0.97"], "charges_e": ["Zn +0.48"], "dipole_D": 0.13, "symmetry_number": 2}, "B(CH2CH3)2(CH3)": {"spin": "singlet", "reacting_bonds": ["B–C 1.58 Å, order 1.12"], "charges_e": ["B +0.19"], "dipole_D": 0.02, "symmetry_number": 1}, "Zn(C2H5)(CH3)": {"spin": "singlet", "reacting_bonds": ["Zn–C 1.94 Å, order 1.01"], "charges_e": ["Zn +0.48"], "dipole_D": 0.09, "symmetry_number": 1}}, "reaction_enthalpy_at_298_K_kJ_mol": {"ωB97M-V": -12.9, "PW6B95-D3(BJ)": -11.7, "PBE0-D3(BJ)": -11.3, "r²SCAN-D4": -11.2, "CCSD(T)": -10.5, "range": "2.4 kJ/mol, 21% of their mean size", "signs": "agree"}, "of_which_zero_point_kJ_mol": -0.7, "reaction_entropy_at_298_K_J_mol_K": -0.3, "ωB97M-V_reaction_free_energy_at_1_bar_kJ_mol": {"100 °C": -12.8, "200 °C": -12.9, "300 °C": -13.0, "400 °C": -13.1}, "paths": [{"whole_spin": "singlet", "tries": 264, "path": "The lowest found. A lower one may exist.", "stages": [{"saddle_between": "the reactants' complex and an intermediate with both the old and the new bonds, by descents in DFT", "imaginary_mode_cm-1": "210i", "enthalpy_over_the_free_reactants_at_298_K_kJ_mol": {"ωB97M-V": 13.1, "PW6B95-D3(BJ)": 10.8, "PBE0-D3(BJ)": 9.6, "r²SCAN-D4": 7.6, "range": "5.5 kJ/mol, 54% of their mean size", "signs": "agree"}, "of_which_zero_point_kJ_mol": 9.3, "entropy_at_298_K_J_mol_K": -211.4, "parting": ["B–C 1.63 Å, order 1.16", "Zn–C 2.03 Å, order 0.76"], "forming": ["B–C 2.23 Å, order 0.31", "Zn–C 2.55 Å, order 0.10"], "charge_on_the_first_reactants_atoms_e": -0.16, "structure_Å": "C 0.00 0.00 0.00; H -0.39 -0.67 -0.78; H 0.30 -0.62 0.85; H 0.92 0.46 -0.40; C -1.02 1.06 0.42; H -1.35 1.62 -0.48; H -1.96 0.56 0.74; B -0.66 1.97 1.72; C -0.39 1.17 3.07; H -1.37 0.79 3.43; H 0.02 1.79 3.88; H 0.26 0.29 2.95; C -1.60 3.28 1.93; H -2.58 2.88 2.25; H -1.25 3.94 2.74; H -1.85 3.93 1.06; Zn 0.10 3.30 0.03; C -0.40 4.24 -1.60; H 0.15 5.20 -1.66; H -0.03 3.65 -2.46; C -1.91 4.49 -1.76; H -2.49 3.55 -1.70; H -2.30 5.15 -0.96; H -2.16 4.97 -2.72; C 1.43 2.70 1.44; H 2.19 2.78 0.63; H 1.62 1.69 1.83; C 1.73 3.77 2.50; H 2.74 3.66 2.93; H 1.66 4.79 2.08; H 1.01 3.72 3.33"}, {"saddle_between": "an intermediate with both the old and the new bonds and the products' complex, by descents in DFT", "imaginary_mode_cm-1": "211i", "enthalpy_over_the_free_reactants_at_298_K_kJ_mol": {"ωB97M-V": 6.2, "PW6B95-D3(BJ)": 5.1, "PBE0-D3(BJ)": 3.8, "r²SCAN-D4": 2.4, "range": "3.8 kJ/mol, of values near zero", "signs": "agree"}, "of_which_zero_point_kJ_mol": 9.6, "entropy_at_298_K_J_mol_K": -212.3, "parting": ["B–C 2.18 Å, order 0.36", "Zn–C 2.53 Å, order 0.09"], "forming": ["B–C 1.63 Å, order 1.03", "Zn–C 2.03 Å, order 0.78"], "other_bonds_between_the_two": ["B–Zn 2.27 Å, order 0.15"], "charge_on_the_first_reactants_atoms_e": -0.21, "structure_Å": "C 0.00 0.00 0.00; H -1.03 -0.18 0.34; H 0.56 -0.94 0.13; H 0.44 0.74 0.69; C 0.04 0.49 -1.46; H 1.08 0.75 -1.72; H -0.53 1.43 -1.53; B -0.52 -0.63 -2.47; C -0.41 0.67 -4.22; H 0.65 0.84 -4.00; H -1.01 1.45 -3.74; H -0.51 0.84 -5.31; C 0.51 -1.86 -2.74; H 0.23 -2.65 -3.46; H 0.60 -2.40 -1.78; H 1.52 -1.51 -3.01; Zn -1.14 -1.19 -4.58; C -2.07 -1.07 -2.23; H -2.01 -1.62 -1.28; H -2.47 -1.85 -2.91; C -3.10 0.06 -2.12; H -2.79 0.80 -1.36; H -3.21 0.60 -3.07; H -4.09 -0.31 -1.83; C -1.81 -2.62 -5.74; H -0.95 -2.98 -6.34; H -2.52 -2.20 -6.47; C -2.45 -3.79 -4.99; H -1.76 -4.23 -4.25; H -2.75 -4.61 -5.67; H -3.35 -3.48 -4.44"}], "lowest_complexes_found": [{"what": "an intermediate with both the old and the new bonds", "enthalpy_over_the_free_reactants_at_298_K_kJ_mol": {"ωB97M-V": -0.1, "PW6B95-D3(BJ)": -3.7, "PBE0-D3(BJ)": -7.9, "r²SCAN-D4": -4.6, "range": "7.8 kJ/mol, of values near zero", "signs": "too near zero to tell"}, "entropy_at_298_K_J_mol_K": -208.5, "parting": ["B–C 1.72 Å, order 0.97", "Zn–C 2.33 Å, order 0.21"], "forming": ["B–C 1.70 Å, order 0.92", "Zn–C 2.26 Å, order 0.28"], "other_bonds_between_the_two": ["B–Zn 2.12 Å, order 0.17", "H–Zn 2.08 Å, order 0.12", "C–Zn 2.32 Å, order 0.19"], "charge_on_the_first_reactants_atoms_e": -0.25}]}], "rates": {"°C": [100, 200, 300, 400], "log10_rate_constant_cm3_per_molecule_and_s": {"ωB97M-V": [-19.3, -18.7, -18.3, -18.0], "PW6B95-D3(BJ)": [-19.0, -18.5, -18.1, -17.8], "PBE0-D3(BJ)": [-18.8, -18.4, -18.0, -17.8], "r²SCAN-D4": [-18.6, -18.2, -17.9, -17.6], "range": [0.7, 0.5, 0.4, 0.4]}, "ωB97M-V_log10_chance_per_collision": [-9.8, -9.3, -8.9, -8.7], "ωB97M-V_limited_at_300_°C_by": "a saddle", "ωB97M-V_tunnelling_factor_at_the_highest_saddle": [1.0, 1.0, 1.0, 1.0]}, "run_times": ["search over shapes, conformers and spins, with the learned potential OrbMol-v2, 4 runs (12 to 19 atoms): 16 to 94 s each on 4 vCPUs (AMD EPYC, Intel Xeon).", "ωB97X-D3(BJ) relaxations and vibrations, and single points in four functionals, in PySCF, 2 runs (12 to 16 atoms): 303 to 392 s each on 4 vCPUs (AMD EPYC, Intel Xeon).", "ωB97X-D3(BJ) relaxations and vibrations, and single points in four functionals, in PySCF, 2 runs (15 to 19 atoms): 303 to 837 s each on 8 vCPUs (AMD EPYC).", "search for a reaction's path, with the learned potential OrbMol-v2, 2 runs (31 atoms): 1,627 to 1,870 s each on 16 vCPUs (AMD EPYC).", "ωB97X-D3(BJ) saddle search and vibrations, and single points in four functionals, in PySCF, 2 runs (31 atoms): 4,650 to 5,914 s each on 8 vCPUs (AMD EPYC).", "ωB97X-D3(BJ) relaxation of a complex, its vibrations, and single points in four functionals, in PySCF (31 atoms): 3,623 s on 8 vCPUs (AMD EPYC).", "CCSD(T) in a triple-zeta basis, and MP2 in that and a quadruple-zeta one, in PySCF, 3 runs (15 to 19 atoms): 435 to 1,698 s each on 16 vCPUs (AMD EPYC).", "CCSD(T) in a triple-zeta basis, and MP2 in that and a quadruple-zeta one, in PySCF (12 atoms): 575 s on 8 vCPUs (AMD EPYC)."]}